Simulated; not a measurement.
{"series": "Adsorption of ClF3 on Si(100)", "what_changes": "how the surface is ended", "about": "These values are gathered from the members' own records, and the series may have further members that aren't given here. A pair of members is compared in the methods that have both. The methods disagree on it if two put it in opposite orders, each by more than any stated margin, and it's otherwise too close to tell if one is within that margin. Signs are counted likewise. A percentage is null where the mean size is within the margin. Agreement between methods doesn't show that they're right.", "quantities": [{"quantity": "adsorption energy, in eV", "methods_and_checks": ["Plane-wave PAW DFT, with one adsorbate in a periodic slab's cell. A learned potential proposed the poses, r²SCAN+rVV10 relaxed the best, and the other functionals took its lowest structure, which they relaxed again on metals and left as it was elsewhere, so another form may be lower in them. Each value is for the lowest structure found in which the adsorbate stays whole, counted from the clean slab and the free adsorbate, and is negative for binding. A member that reacted in every start, or in effect in its lowest structure, is missing. Reactions weren't searched for and no barrier was calculated, so a member with no remark on a lower product may be only metastable too. Members can also differ in their cell, as each one's coverage shows, and unlike surfaces in their slab's thickness and in how fully they're ended."], "members": [{"member": "Si(100)-(2×1), with one Cl on each dimer atom", "note": "0.8 per nm²; no bond to the surface; the search also met a lower product of a reaction, at -10.55 eV in r²SCAN+rVV10; its class is unchecked against measurements", "r²SCAN+rVV10": -0.24, "rev-vdW-DF2": -0.18, "RPBE-D3": -0.13, "HSE06-D3": -0.18, "ωB97M-V": -0.22}, {"member": "Si(100)-(2×1), with one F on each dimer atom", "note": "0.8 per nm²; no bond to the surface; the search also met a lower product of a reaction, at -11.68 eV in r²SCAN+rVV10; its class is unchecked against measurements", "r²SCAN+rVV10": -0.56, "rev-vdW-DF2": -0.46, "RPBE-D3": -0.29, "HSE06-D3": -0.42, "ωB97M-V": -0.56}, {"member": "Si(100)-(2×1), with one H on each dimer atom", "note": "0.8 per nm²; Cl partly bonded to the surface's H at 1.94 Å; the search also met a lower product of a reaction, at -11.08 eV in r²SCAN+rVV10; its class is unchecked against measurements", "r²SCAN+rVV10": -0.44, "rev-vdW-DF2": -0.5, "RPBE-D3": -0.37, "HSE06-D3": -0.24, "ωB97M-V": -0.09}, {"member": "Si(100)-(2×1), with one NH₂ and one H on each dimer, and every NH₂ on the same side of the row", "note": "0.8 per nm²; Cl bonded to the surface's N at 2.05 Å, hydrogen-bonded; the search also met a lower product of a reaction, at -11.19 eV in r²SCAN+rVV10; its class is unchecked against measurements", "r²SCAN+rVV10": -1.21, "rev-vdW-DF2": -1.34, "RPBE-D3": -1.18, "HSE06-D3": -0.89, "ωB97M-V": -0.65}, {"member": "Si(100)-(2×1), with one OH and one H on each dimer, and every OH on the same side of the row", "note": "0.8 per nm²; Cl partly bonded to the surface's O at 2.27 Å, hydrogen-bonded; counted from a metastable form of the clean slab; the search also met a lower product of a reaction, at -11.18 eV in r²SCAN+rVV10; its class is unchecked against measurements", "r²SCAN+rVV10": -0.73, "rev-vdW-DF2": -0.76, "RPBE-D3": -0.6, "HSE06-D3": -0.49, "ωB97M-V": -0.45}], "agreement": {"margin": 0.05, "all methods": {"on_each_member's_sign": {"agree": 5, "disagree": 0}, "on_each_pair's_order": {"agree": 7, "disagree": 3}}, "rev-vdW-DF2 against r²SCAN+rVV10": {"on_each_member's_sign": {"agree": 5, "disagree": 0}, "on_each_pair's_order": {"agree": 9, "disagree": 0, "too_close_to_tell": 1}, "mean_difference": -0.012, "mean_absolute_difference_as_percent_of_the_mean_size": 11.9, "mean_absolute_difference_in_changes_between_members_as_percent_of_their_mean_size": 26.0}, "RPBE-D3 against r²SCAN+rVV10": {"on_each_member's_sign": {"agree": 5, "disagree": 0}, "on_each_pair's_order": {"agree": 9, "disagree": 1}, "mean_difference": 0.122, "mean_absolute_difference_as_percent_of_the_mean_size": 19.2, "mean_absolute_difference_in_changes_between_members_as_percent_of_their_mean_size": 24.2}, "HSE06-D3 against r²SCAN+rVV10": {"on_each_member's_sign": {"agree": 5, "disagree": 0}, "on_each_pair's_order": {"agree": 10, "disagree": 0}, "mean_difference": 0.192, "mean_absolute_difference_as_percent_of_the_mean_size": 30.2, "mean_absolute_difference_in_changes_between_members_as_percent_of_their_mean_size": 27.8}, "ωB97M-V against r²SCAN+rVV10": {"on_each_member's_sign": {"agree": 5, "disagree": 0}, "on_each_pair's_order": {"agree": 8, "disagree": 2}, "mean_difference": 0.242, "mean_absolute_difference_as_percent_of_the_mean_size": 38.1, "mean_absolute_difference_in_changes_between_members_as_percent_of_their_mean_size": 65.0}}}]}